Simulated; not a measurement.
{"formula": "Zr3Co2Ga4", "space_group": "P-6", "property": "magnetic ground state among collinear orders", "method": {"name": "r²SCAN", "program": "dft", "known_error": "On metals of V to Ni other than oxides and halides in our tests, it told rightly whether a magnet has a net moment or is an antiferromagnet in 82 of 96, made strong magnets' net moments 14% too large on average, and gave moments to 13 of 22 that have no magnetic order. Its competing phases and elements may have used any of our builds. Put on one zero, their energies agreed within 0.13 meV per atom in nine of ten, but about one magnetic run in fifty ended in another state."}, "notes": ["The moments are spins alone, and a site's is that within a sphere whose radius is about 0.4 of its atom's shortest bond.", "A label such as Co2 counts that element's sites, in the structure's order.", "Plain r²SCAN's moments in the antiferromagnetic metals that we tested were about right where the measured ones are large, but 1 to 2 μB too high where those are about 2 μB or less. Plain r²SCAN also gives moments, small or large, to many metals that have no magnetic order."], "caution": "Some of these results are doubtful; see the notes after them.", "structure": {"cell": {"a": 6.602, "c": 3.837}, "sites": [["Zr", "3j", 0.0139, 0.4119, 0], ["Co", "1a", 0, 0, 0], ["Co", "1d", "1/3", "2/3", 0.5], ["Ga", "1f", "2/3", "1/3", 0.5], ["Ga", "3k", 0.012, 0.7627, 0.5]], "relaxed_in": "r²SCAN", "starting_structure": "a guess, made by putting other elements into another crystal's structure, and relaxing or resizing it with learned potentials"}, "values": {"magnetic_order": "antiferromagnetic", "kind_of_order_is_decided_in_this_method": true, "net_moment_μB_per_formula_unit": 0.0, "site_moments_μB": {"Co2": [0.99, -0.99]}, "list_of_orders": [{"order": "spins opposed in all of the Co2–Co2 pairs at 3.80 Å and 1/3 at 6.62 Å", "energy_meV_per_magnetic_atom": -33}, {"order": "the ground state's order (spins opposed in all of the Co2–Co2 pairs at 3.80 Å and 2/3 at 6.62 Å)", "energy_meV_per_magnetic_atom": -31}, {"order": "spins opposed in all of the Co2–Co2 pairs at 3.80 Å and none at 6.62 Å", "energy_meV_per_magnetic_atom": -28}, {"order": "parallel spins (0.2 μB on Co)", "energy_meV_per_magnetic_atom": -4.6}, {"order": "no moments", "energy_meV_per_magnetic_atom": 0}]}, "ground_state": {"method": "r²SCAN", "program": "dft", "energy_above_hull_meV_per_atom": 0}, "notes_on_the_results": {"notes": ["By their coarse meshes of k-points, the list's energies can be several meV off.", "Spins are opposed in all of the Co2–Co2 pairs at 3.84 Å. The spins form alternating (101) layers, 3.2 Å apart. Only some starts reach its moments, and DFT often gives such a metal moments that the real one lacks, so this one's may not be real.", "This is the lowest state found from eight collinear starts. The list's distances and energies, per magnetic atom, are from rougher runs with fewer k-points, on the structure relaxed from parallel spins. With the two compared states relaxed and with the full k-points, this state lies 43 meV per magnetic atom below the state without moments. The order that is lowest in the list ends 0.8 meV per magnetic atom above this one. The list leaves out further states, from −4.6 up. The atoms that count as magnetic here are half of the Co."]}}